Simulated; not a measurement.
{"property": "how strain changes a point defect's energies", "host": "α-quartz", "formula": "SiO2", "defect": "Hf on a site of Si paired with an interstitial O", "symbol": "Hf_Si–O_i", "method": "Plane-wave PAW DFT, in a supercell of 144 sites with one k-point away from Γ, Gaussian smearing of 0.01 eV and no symmetry, at 0 K and without vibrations, dispersion or spin–orbit coupling. Each charge starts from its own lowest site, structure and spin, which a search of many sites, rebonded shapes and random moves had found in r²SCAN and HSE06, without strain and with an older build. HSE06 relaxed the atoms to 0.005 eV/Å without strain, and to 0.01 at each strain of the series. DD-r²SCAN and r²SCAN each moved the atoms again, without strain. Each method has its own lattice and elastic constants, and its cutoff's middle is 510 eV in HSE06, 570 eV in DD-r²SCAN and 570 eV in r²SCAN. DD-r²SCAN is a dielectric-dependent global hybrid on r²SCAN, whose 41.7% of exact exchange is the inverse of r²SCAN's optical permittivity. G₀W₀ gives only the slope of the host's gap, on r²SCAN's orbitals and lattice and among 4×4×2 k-points, and warned that its gap or screening isn't converged. Each relaxed cell was searched for lower electronic states, with an open shell's net spin held. A strained one starts from the unstrained structure and magnetic order, so another form may come lower under strain. Dipoles come from the stress less the perfect supercell's, averaged over the defect's own symmetry. Charged formation energies have Kumagai and Oba's correction, with r²SCAN's static permittivity and its slope in the strain. Their dipoles take the band edge's own slope, in place of the program's estimated offset.", "known_error": "Against measurements, and as a share of their mean size, HSE06 missed the volumes of 12 dopants in Si, Ge, GaAs and diamond by 20% on average, the pressure shifts of 16 levels in Si, Ge, GaAs and InP by 19%, and the traceless dipoles of 6 defects in Si and diamond by 26%, with every clear sign right. Most of those levels' shifts are largely the band's own. No other host was checked, and so no oxide or nitride.", "definitions": "Strain and stress are positive in tension. The conventional cell's a lies along x and its b in the plane of x and y, and tensors are listed as xx, yy, zz, yz, xz and xy. The elastic dipole is minus the formation energy's slope in the strain, with the atoms' chemical potentials fixed. The relaxation volume is that energy's slope in the pressure, where 1 Å³ is 6.24 meV/GPa. It's the crystal's change of volume at a fixed number of sites. An atom's listed neighbours are only its nearest, and may leave out bonds that are over about a tenth longer. A charged defect's values depend on where its electrons go, and have the Fermi level tied to the valence band's top unless they name the conduction band. Where a strain splits either edge, dipoles and slopes take its mean, while the series takes the highest valence state and the lowest conduction one. Under biaxial strain the crystal is a film on the named plane with a free face, and under uniaxial stress a bar along the named direction with free sides, both by linear elasticity. Slopes are for the printed orientation under each equivalent plane or direction. The series takes at each sign the one that lowers the energy most, as if the defect could turn. Each charge is oriented and turned by itself, so the difference of two charges' printed slopes needn't be a level's. The values hold only for the printed form and its copies under the host's symmetry. Any form on an unlike site or along an unlike bond wasn't strained, though it can lie close in energy and have slopes of the other sign.", "notes": ["In this host relaxation volumes, and the slopes that follow from them, can depend on the supercell's size. In r²SCAN a larger supercell changed 5 of 14 tested states' relaxation volumes in this host by 12 to 26%.", "A charged state's volume from the pressure series' energies is rough in this host. A level that involves a strongly relaxed state can depend on the cell. ", "By the search it can also take the charge +1 and +2, at which it wasn't strained.", "All the methods share a supercell and k-point that needn't have the host's symmetry. Where an unpaired electron has nearly equal orbitals to choose from, that can pick one or turn the dipole.", "In HSE06 even the far atoms around the charge -2 moved by a mean 0.12 Å, so its dipole probably depends on the supercell."], "host_crystal": {"space_group": "P3_221", "a_b_c_Å": {"HSE06": [4.982, 4.982, 5.467], "DD-r²SCAN": [4.904, 4.904, 5.392], "r²SCAN": [4.919, 4.919, 5.416]}, "volume_per_atom_Å3": {"HSE06": 13.06, "DD-r²SCAN": 12.48, "r²SCAN": 12.61}, "bulk_modulus_GPa": {"HSE06": 32, "DD-r²SCAN": 36, "r²SCAN": 38}, "elastic_constants_in_HSE06_GPa": {"C11": 87, "C12": -3, "C13": 7, "C14": 20, "C24": -20, "C33": 94, "C44": 55, "C56": 20, "C66": 45}, "band_gap_eV": {"HSE06": 7.7, "DD-r²SCAN": 10.63, "r²SCAN": 6.61}, "gap_under_pressure_meV_per_GPa": {"HSE06": 105.0, "DD-r²SCAN": 129.0, "r²SCAN": 93.1, "G₀W₀": 77.2}, "dipole_to_add_per_unit_charge_for_the_conduction_band_in_HSE06_eV": [3.5, 3.5, 3.0, 0.0, 0.0, 0.0]}, "states": [{"charge": 0, "net_spin_μB": 0, "structure_in_HSE06": {"point_group_within_0.1_Å": "1", "in_words": "One Hf has 5 O at 1.92 to 2.15 Å, and lies 0.17 Å from a site of Si, which in the perfect crystal has 4 neighbours at a mean 1.61 Å. One O lies between the sites, with 1 O at 1.48 Å and 1 Hf at 2.02 Å. One O has 1 O at 1.48 Å and 1 Si at 1.68 Å, and lies 0.72 Å from a site of O, which in the perfect crystal has 2 neighbours at a mean 1.61 Å. The host's other largest moves are O by 0.52 Å, O by 0.44 Å, Si by 0.44 Å and O by 0.38 Å.", "nearest_atoms_Å": ["Hf 0.73 -1.06 -0.29", "O -0.04 0.80 -0.37", "O -0.68 0.14 0.79", "Si -0.36 1.42 1.84", "O -0.38 -2.43 -1.05", "O 1.82 -1.80 1.13", "O 2.00 -0.52 -1.63", "O -1.23 0.96 3.10", "O -0.89 2.75 1.14"]}, "Bader_charges_and_volumes_in_HSE06": "Hf +2.73 e and 11.7 Å³; O -0.62 e and 12.7 Å³; O -0.93 e and 13.8 Å³; the perfect host's O -1.68 e and 18.2 Å³; the perfect host's Si +3.35 e and 2.7 Å³", "elastic_dipole_eV": {"HSE06": [3.1, 7.3, 8.1, 0.3, -3.1, -0.3], "DD-r²SCAN": [3.8, 8.2, 9.3, 0.1, -3.1, -0.2], "r²SCAN": [3.6, 8.5, 8.7, 0.5, -2.9, -0.1]}, "relaxation_volume_Å3": {"HSE06": 30.2, "DD-r²SCAN": 30.9, "r²SCAN": 28.3}, "slopes_of_the_formation_energy": {"meV_per_%_of_biaxial_strain": {"(0 0 1)": {"HSE06": -92, "DD-r²SCAN": -105, "r²SCAN": -100}}, "meV_per_%_of_strain_under_uniaxial_stress": {"[1 0 0]": {"HSE06": -21, "DD-r²SCAN": -19, "r²SCAN": -11}, "[1 1 0]": {"HSE06": -63, "DD-r²SCAN": -67, "r²SCAN": -65}, "[0 1 0]": {"HSE06": -48, "DD-r²SCAN": -49, "r²SCAN": -49}}}}, {"charge": -1, "net_spin_μB": 1, "structure_in_HSE06": {"point_group_within_0.04_Å": "1", "in_words": "One Hf has 5 O at 1.95 to 2.06 Å, and lies 0.30 Å from a site of Si, which in the perfect crystal has 4 neighbours at a mean 1.61 Å. One O lies between the sites, with 1 Si at 1.78 Å, 1 Hf at 2.05 Å and 1 O at 2.05 Å. One O lies between the sites, with 1 Si at 1.68 Å and 1 Hf at 2.06 Å. A site of O, which in the perfect crystal has 2 neighbours at a mean 1.61 Å, is empty, with 1 Hf at 1.33 Å and 1 Si at 1.75 Å from its middle. The host's other largest moves are O by 0.59 Å, O by 0.50 Å, O by 0.40 Å and O by 0.32 Å. The largest moments, in μB, are 0.54 on O and 0.42 on O.", "nearest_atoms_Å": ["Hf 0.64 -0.96 -0.46", "O 0.26 1.05 -0.35", "O -0.80 -0.25 0.82", "Si -0.32 1.28 1.32", "O 1.87 -1.79 0.79", "O -0.44 -2.36 -1.30", "O 1.88 -0.47 -1.91", "O -1.15 1.12 2.79", "O -1.00 2.74 0.89", "O -2.80 2.23 4.39"]}, "Bader_charges_and_volumes_in_HSE06": "Hf +2.74 e and 11.2 Å³; O -1.10 e and 14.0 Å³; O -1.22 e and 16.0 Å³", "elastic_dipole_eV": {"HSE06": [2.7, 10.0, 6.9, 1.3, -2.0, 0.2], "DD-r²SCAN": [3.0, 11.3, 7.6, 1.3, -2.2, 0.7], "r²SCAN": [3.5, 11.3, 7.8, 1.3, -1.8, 1.2]}, "relaxation_volume_Å3": {"HSE06": 32.5, "DD-r²SCAN": 32.5, "r²SCAN": 31.6}, "relaxation_volume_with_the_Fermi_level_at_the_conduction_band_Å3": {"HSE06": 15.7, "DD-r²SCAN": 11.8, "r²SCAN": 16.7}, "slopes_of_the_formation_energy": {"meV_per_%_of_biaxial_strain": {"(0 0 1)": {"HSE06": -116, "DD-r²SCAN": -131, "r²SCAN": -130}}, "meV_per_%_of_strain_under_uniaxial_stress": {"[1 0 0]": {"HSE06": -13, "DD-r²SCAN": -3, "r²SCAN": -4}, "[1 1 0]": {"HSE06": -86, "DD-r²SCAN": -98, "r²SCAN": -97}, "[0 1 0]": {"HSE06": -69, "DD-r²SCAN": -67, "r²SCAN": -61}}}}, {"charge": -2, "net_spin_μB": 0, "structure_in_HSE06": {"point_group_within_0.1_Å": "1", "in_words": "One Hf has 5 O at 1.96 to 2.08 Å, and lies 0.52 Å from a site of Si, which in the perfect crystal has 4 neighbours at a mean 1.61 Å. One O lies between the sites, with 1 Si at 1.58 Å and 1 Si at 1.74 Å. One O lies between the sites, with 1 Si at 1.69 Å and 1 Hf at 2.01 Å. A site of O, which in the perfect crystal has 2 neighbours at a mean 1.61 Å, is empty, with 1 Si at 1.44 Å and 1 Si at 1.71 Å from its middle. The host's other largest moves are O by 0.68 Å, O by 0.60 Å, O by 0.58 Å and O by 0.47 Å.", "nearest_atoms_Å": ["O -1.19 -0.76 1.19", "O 0.59 -0.07 -0.20", "Hf 1.31 1.18 -1.59", "Si 0.54 -0.70 1.36", "Si -2.13 -0.76 -0.09", "O 0.30 0.23 -2.99", "O 0.33 2.81 -1.14", "O 3.03 0.81 -0.66", "O 2.45 2.12 -3.06", "O -3.56 -1.25 0.50", "O -0.43 3.57 1.25", "O 4.72 -0.83 0.38"]}, "Bader_charges_and_volumes_in_HSE06": "Hf +2.77 e and 11.0 Å³; O -1.66 e and 16.5 Å³; O -1.53 e and 16.0 Å³", "elastic_dipole_eV": {"HSE06": [13.7, 11.2, 1.8, 4.4, 2.2, -1.5], "DD-r²SCAN": [15.5, 11.8, 2.7, 4.5, 2.7, -1.0], "r²SCAN": [15.6, 11.6, 3.3, 4.1, 2.4, -0.6]}, "relaxation_volume_Å3": {"HSE06": 47.1, "DD-r²SCAN": 46.9, "r²SCAN": 45.3}, "relaxation_volume_with_the_Fermi_level_at_the_conduction_band_Å3": {"HSE06": 13.4, "DD-r²SCAN": 5.6, "r²SCAN": 15.4}, "slopes_of_the_formation_energy": {"meV_per_%_of_biaxial_strain": {"(0 0 1)": {"HSE06": -247, "DD-r²SCAN": -268, "r²SCAN": -264}}, "meV_per_%_of_strain_under_uniaxial_stress": {"[1 0 0]": {"HSE06": -115, "DD-r²SCAN": -117, "r²SCAN": -119}, "[1 1 0]": {"HSE06": -99, "DD-r²SCAN": -94, "r²SCAN": -92}, "[0 1 0]": {"HSE06": -141, "DD-r²SCAN": -132, "r²SCAN": -119}}}}], "levels": [{"transition": "(0/-1)", "above_the_valence_band_eV": {"HSE06": 3.53, "DD-r²SCAN": 5.15, "r²SCAN": 2.53}, "growth_of_its_distance_from_the_valence_band_meV_per_GPa": {"HSE06": 14, "DD-r²SCAN": 10, "r²SCAN": 20}, "growth_of_its_distance_from_the_conduction_band_meV_per_GPa": {"HSE06": 91, "DD-r²SCAN": 119, "r²SCAN": 73}}, {"transition": "(-1/-2)", "above_the_valence_band_eV": {"HSE06": 4.22, "DD-r²SCAN": 6.02, "r²SCAN": 3.54}, "growth_of_its_distance_from_the_valence_band_meV_per_GPa": {"HSE06": 91, "DD-r²SCAN": 90, "r²SCAN": 85}, "growth_of_its_distance_from_the_conduction_band_meV_per_GPa": {"HSE06": 14, "DD-r²SCAN": 39, "r²SCAN": 8}}], "agreement_of_the_methods": "Each of the defect's volumes and slopes has 3 methods. Of the 21 that aren't close to zero, they agree on every sign, and their range is a median 11% of the largest size. They agree on the order of the charges' volumes.", "series_in_HSE06": {"hydrostatic_pressure": {"volume_change_%": [-1.5, 0.0, 1.5], "pressure_GPa": [0.52, 0.0, -0.45], "band_gap_eV": [7.754, 7.702, 7.649], "charge_0": {"change_in_formation_energy_meV": [93, 0, -85], "mean_distance_from_Hf_to_its_4_nearest_O_Å": [1.95, 1.95, 1.951], "mean_distance_from_O_to_its_1_nearest_O_Å": [1.484, 1.482, 1.481]}, "charge_-1": {"change_in_formation_energy_meV": [100, 0, -95], "mean_distance_from_Hf_to_its_5_nearest_O_Å": [1.994, 1.994, 1.995], "mean_distance_from_O_to_its_1_nearest_Si_Å": [1.732, 1.732, 1.732]}, "charge_-2": {"change_in_formation_energy_meV": [150, 0, -147], "mean_distance_from_Hf_to_its_5_nearest_O_Å": [2.0, 2.001, 2.001], "mean_distance_from_O_to_its_2_nearest_Si_Å": [1.658, 1.661, 1.664], "mean_distance_from_O_to_its_1_nearest_Si_Å": [1.688, 1.688, 1.687]}, "(0/-1)_above_the_valence_band_eV": [3.54, 3.532, 3.522], "(-1/-2)_above_the_valence_band_eV": [4.274, 4.224, 4.173]}, "biaxial_strain_on_(0 0 1)": {"strain_%": [-2.0, -1.0, 0.0, 1.0, 2.0], "stress_GPa": [-1.82, -0.88, 0.0, 0.78, 1.53], "volume_change_per_unit_strain": 1.85, "band_gap_eV": [7.834, 7.768, 7.702, 7.633, 7.55], "rise_of_the_valence_top_beyond_its_mean_slope_meV": [-1, -1, 0, 4, 21], "charge_0": {"change_in_formation_energy_meV": [196, 95, 0, -87, -164], "mean_distance_from_Hf_to_its_4_nearest_O_Å": [1.948, 1.949, 1.95, 1.952, 1.953], "mean_distance_from_O_to_its_1_nearest_O_Å": [1.481, 1.481, 1.482, 1.482, 1.48]}, "charge_-1": {"change_in_formation_energy_meV": [252, 121, 0, -113, -227], "mean_distance_from_Hf_to_its_5_nearest_O_Å": [1.992, 1.993, 1.994, 1.995, 1.996], "mean_distance_from_O_to_its_1_nearest_Si_Å": [1.733, 1.732, 1.732, 1.731, 1.731]}, "charge_-2": {"change_in_formation_energy_meV": [514, 254, 0, -254, -527], "mean_distance_from_Hf_to_its_5_nearest_O_Å": [2.0, 2.0, 2.001, 2.001, 2.002], "mean_distance_from_O_to_its_2_nearest_Si_Å": [1.651, 1.655, 1.661, 1.666, 1.671], "mean_distance_from_O_to_its_1_nearest_Si_Å": [1.696, 1.692, 1.688, 1.683, 1.68]}, "(0/-1)_above_the_valence_band_eV": [3.588, 3.559, 3.532, 3.506, 3.47], "(-1/-2)_above_the_valence_band_eV": [4.486, 4.357, 4.224, 4.083, 3.924]}, "uniaxial_stress_along_[1 0 0]_unless_another_is_named": {"strain_%": [-1.0, 0.0, 1.0], "stress_GPa": [-0.8, 0.0, 0.8], "volume_change_per_unit_strain": 0.89, "band_gap_eV": [7.733, 7.702, 7.657], "rise_of_the_valence_top_beyond_its_mean_slope_meV": [0, 0, 13], "charge_0": {"direction": ["[1 0 0]", null, "[1 1 0]"], "change_in_formation_energy_meV": [20, 0, -61], "mean_distance_from_Hf_to_its_4_nearest_O_Å": [1.95, 1.95, 1.951], "mean_distance_from_O_to_its_1_nearest_O_Å": [1.482, 1.482, 1.482]}, "charge_-1": {"direction": ["[1 0 0]", null, "[1 1 0]"], "change_in_formation_energy_meV": [13, 0, -95], "mean_distance_from_Hf_to_its_5_nearest_O_Å": [1.995, 1.994, 1.995], "mean_distance_from_O_to_its_1_nearest_Si_Å": [1.732, 1.732, 1.732]}, "charge_-2": {"direction": ["[1 1 0]", null, "[0 1 0]"], "change_in_formation_energy_meV": [104, 0, -172], "mean_distance_from_Hf_to_its_5_nearest_O_Å": [2.0, 2.001, 2.0], "mean_distance_from_O_to_its_2_nearest_Si_Å": [1.66, 1.661, 1.665], "mean_distance_from_O_to_its_1_nearest_Si_Å": [1.688, 1.688, 1.685]}, "(0/-1)_above_the_valence_band_eV": [3.526, 3.532, 3.499], "(-1/-2)_above_the_valence_band_eV": [4.315, 4.224, 4.147]}}, "run_times": ["HSE06 relaxation and search for lower states of the perfect supercell, in the DFT code (144 atoms): 24 s on one H200.", "HSE06 relaxation and search for lower states, in the DFT code, 3 runs (145 atoms): 31 to 39 s each on one H100.", "HSE06 relaxations and searches for lower states under strain of the perfect supercell, in the DFT code, 2 runs (144 atoms): 36 to 37 s each on one H100.", "HSE06 relaxations and searches for lower states under strain of the perfect supercell, in the DFT code, 3 runs (144 atoms): 38 to 68 s each on one H200.", "HSE06 relaxations and searches for lower states under strain, in the DFT code, 3 runs (145 atoms): 148 to 166 s each on one H100.", "DD-r²SCAN relaxation and search for lower states of the perfect supercell, in the DFT code (144 atoms): 47 s on one H200.", "DD-r²SCAN relaxation and search for lower states, in the DFT code, 3 runs (145 atoms): 44 to 50 s each on one H100.", "r²SCAN relaxation and search for lower states of the perfect supercell, in the DFT code (144 atoms): 97 s on 8 vCPUs (AMD EPYC).", "r²SCAN relaxation and search for lower states, in the DFT code, 3 runs (145 atoms): 155 to 380 s each on 8 vCPUs (AMD EPYC 9755)."]}